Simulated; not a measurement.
{"property": "ideal shear strength", "host": "GaP", "host_structure": "wurtzite", "load": "shear on (0 0 0 1) along [1 -1 0 0]", "series": ["Ideal strengths of wurtzite GaP", "The ideal strength of wurtzite crystals in shear on (0 0 0 1) along [1 -1 0 0]"], "definition": "The crystal's (0 0 0 1) planes, whose normal is z, are sheared evenly towards [1 -1 0 0], which is x, with its atoms and the other five stresses relaxed. The ideal strength is the first peak of the true stress against the engineering strain, along a path that keeps the cell's periodicity and the symmetry that the load leaves. It is an upper bound for a crystal with no defects, and real ones usually fail far below it.", "method": "r²SCAN, PBEsol and RPBE each relaxed the crystal and followed its own path, in VASP 6.6.1 (a patched build), in a cell of 4 atoms with 1,536 k-points and Gaussian smearing of 0.1 eV. All values are from plane waves to 600 eV and the PAW datasets Ga_h and P_h. Stresses were corrected for the basis's Pulay stress. An optimiser of ours relaxed whatever the load's symmetry leaves free, until what was left should change the stress by about 1% or 0.02 GPa, though a point, even the peak, can be some 6% high where the crystal is about to give way. The highest point was then nudged, within that symmetry, and relaxed again more tightly. A fall of under 2% or 0.03 GPa isn't counted as a peak. The peak is the highest calculated point, so its strain can be off by half a step, and its stress can be about 2% low. HSE06 is a single point at r²SCAN's peak, on 81 k-points. Its stress is the slope of its energy along that path, with r²SCAN's change to the finer mesh added, so it only estimates its own peak. The runs had no spin, and at the highest stress a start from parallel moments found no lower state. r²SCAN's path was tested near its highest stress, and further back if it was unstable there. The test took the phonons by finite displacements (Phonopy), at the 4 wavevectors of a supercell of 16 atoms with 64 k-points, and long waves in every direction from the elastic constants under that stress. It misses instabilities at other wavevectors, and any that has healed by that strain. Wavevectors are in the conventional cell's reciprocal vectors. Gaps are those on the k-mesh. There is no spin–orbit coupling, zero-point motion or temperature.", "known_errors": "On the cases calculated so far, the main method missed its check against published measurements, most of them taken from abstracts or at second hand: a crystal's lowest limit in shear differed from the stress at an indenter's first pop-in by 38% (1.9 GPa) at the median of 22 crystals, and was the higher in 12, and the order was right in 83% of the pairs whose measurements differ by over 30%. In a sample of cases, a finer k-mesh with less smearing moved most peaks by under 1%, but several metals' by up to 7%. Where a curve pauses, the mesh can also decide whether that pause counts as the first peak, and so change the value severalfold. Single points in a second code, our DFT code, on the same structures gave most peak stresses within 2%, and all over 1 GPa within 6%. Where PBEsol's peak was estimated in the same way as HSE06's, as a test, it missed that functional's own by 1% at the median, but by over 10% in a few cases.", "peak_stress_GPa": {"r2SCAN": 9.91, "PBEsol": 8.17, "RPBE": 8.39, "HSE06": 9.94}, "agreement": "The methods span 1.77 GPa, or 19% of their mean size.", "strain_at_the_peak_percent": {"r2SCAN": 31.5, "PBEsol": 28.0, "RPBE": 31.5}, "how_the_path_ends": {"r2SCAN, PBEsol and RPBE": "The stress passes through a smooth peak."}, "earlier_instability": "In r²SCAN no tested phonon or long wave is clearly unstable at a strain of 28.0%, where the stress is 97% of its highest.", "peak_stress_over_modulus_under_this_load_r2SCAN": 0.212, "unstrained_crystal": {"space_group": "P6_3mc (186)", "conventional_cell_to_which_the_indices_refer": {"r2SCAN": {"a_ang": 3.843, "c_ang": 6.337, "gamma": 120.0}, "PBEsol": {"a_ang": 3.835, "c_ang": 6.322, "gamma": 120.0}, "RPBE": {"a_ang": 3.917, "c_ang": 6.45, "gamma": 120.0}}, "modulus_under_this_load_from_the_elastic_constants_r2SCAN_GPa": 47, "the_same_from_a_parabola_through_the_path's_first_three_points_r2SCAN_GPa": 47, "structure_r2SCAN": {"cell_ang": [[3.328, 1.921, 0.0], [-3.328, 1.921, 0.0], [0.0, 0.0, 6.337]], "atoms_ang": ["Ga -1.109 1.921 0.010", "Ga 1.109 1.921 3.179", "P -1.109 1.921 2.379", "P 1.109 1.921 5.547"]}}, "path_r2SCAN": {"columns": ["strain_percent", "stress_GPa", "energy_meV_per_atom", "volume_change_percent", "strain_along_z_percent", "the_Ga–P_bond_that_stretches_most_ang", "gap_eV"], "rows": ["0.0 | 0.0 | 0.0 | 0.0 | 0.0 | 2.369 | 1.72", "1.4 | 0.65 | 0.6 | 0.0 | 0.0 | 2.369 | 1.72", "3.5 | 1.63 | 3.6 | 0.0 | 0.0 | 2.37 | 1.66", "7.0 | 3.22 | 14.4 | -0.1 | 0.0 | 2.374 | 1.42", "10.5 | 4.71 | 32.0 | -0.2 | 0.1 | 2.381 | 1.16", "14.0 | 6.07 | 56.2 | -0.3 | 0.1 | 2.39 | 0.91", "17.5 | 7.27 | 86.3 | -0.5 | 0.1 | 2.403 | 0.68", "21.0 | 8.26 | 121.5 | -0.9 | 0.0 | 2.42 | 0.5", "24.5 | 9.02 | 160.9 | -1.2 | -0.1 | 2.442 | 0.32", "28.0 | 9.57 | 203.2 | -1.7 | -0.2 | 2.466 | 0.14", "31.5 | 9.91 | 247.1 | -2.2 | -0.4 | 2.503 | 0.0", "35.0 | 9.74 | 291.0 | -2.8 | -0.7 | 2.558 | 0.0", "38.5 | 6.94 | 326.5 | -3.3 | -1.0 | 2.779 | 0.0"]}, "tests_of_stability_r2SCAN": {"columns": ["strain_percent", "lowest_phonon", "stiffness_of_the_softest_long_wave_GPa"], "rows": ["28.0 | 2.22 THz at q = (0.5, -0.5, 0) | 11.6"]}, "path_PBEsol_strain_percent_and_stress_GPa": "0.0 0.0; 1.4 0.6; 3.5 1.48; 7.0 2.93; 10.5 4.27; 14.0 5.48; 17.5 6.52; 21.0 7.31; 24.5 7.89; 28.0 8.17; 31.5 7.97", "path_RPBE_strain_percent_and_stress_GPa": "0.0 0.0; 1.4 0.58; 3.5 1.43; 7.0 2.81; 10.5 4.12; 14.0 5.31; 17.5 6.34; 21.0 7.16; 24.5 7.78; 28.0 8.21; 31.5 8.39; 35.0 8.08", "at_the_highest_stress_r2SCAN": {"space_group": "Cm (8)", "stresses_xx_yy_zz_yz_xz_xy_GPa_tension_positive": [0.0, -0.01, 0.01, 0.0, 9.91, 0.0], "bonds_in_the_cell_with_their_lengths_unstrained_and_here_ang": ["1 Ga–P: 2.37 to 2.50", "1 Ga–P: 2.36 to 2.47", "1 Ga–P: 2.37 to 2.44", "2 Ga–P: 2.36 to 2.40", "1 Ga–P: 2.36 to 2.32", "2 Ga–P: 2.36 to 2.31"], "structure": {"cell_ang": [[3.212, 1.955, 0.0], [-3.212, 1.955, 0.0], [1.996, 0.0, 6.314]], "atoms_ang": ["Ga -1.081 1.955 0.030", "Ga 1.922 1.955 3.221", "P -0.396 1.955 2.370", "P 3.057 1.955 5.453"]}}, "gaps_there_on_HSE06's_mesh_eV": {"HSE06": 0.53, "r2SCAN": 0.2}, "run_times": ["r²SCAN relaxation of the crystal, in VASP (4 atoms): 347 s on 16 vCPUs (AMD EPYC).", "r²SCAN relaxations along the path, in VASP, 3 runs (4 atoms): 474 to 2,221 s each on 16 vCPUs (AMD EPYC).", "r²SCAN single point at the peak, and a trial of moments, in VASP (4 atoms): 575 s on 16 vCPUs (AMD EPYC).", "HSE06 single point at the peak, in VASP (4 atoms): 196 s on 32 vCPUs (AMD EPYC).", "r²SCAN single point at the peak, in VASP (4 atoms): 55 s on 16 vCPUs (AMD EPYC).", "r²SCAN phonons and stiffness of the unstrained crystal, in VASP (32 atoms): 7,972 s on 32 vCPUs (Intel Xeon).", "r²SCAN phonons and stiffness of the strained crystal, in VASP (16 atoms): 7,556 s on 32 vCPUs (AMD EPYC).", "PBEsol relaxation of the crystal, in VASP (4 atoms): 39 s on 16 vCPUs (AMD EPYC).", "PBEsol relaxations along the path, in VASP (4 atoms): 814 s on 16 vCPUs (AMD EPYC).", "RPBE relaxation of the crystal, in VASP (4 atoms): 53 s on 16 vCPUs (AMD EPYC).", "RPBE relaxations along the path, in VASP (4 atoms): 756 s on 16 vCPUs (AMD EPYC)."]}